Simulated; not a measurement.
{"formula": "Na3LiRuO5", "space_group": "P-1", "property": "effective masses", "method": {"name": "r²SCAN without spin–orbit coupling or phonons, as the bare bands' conductivity masses, averaged over each edge's carriers at 300 K", "program": "The DFT code and BoltzTraP2 26.3.1"}, "notes": ["A carrier's mass is the harmonic mean over directions.", "The distance to the next band is the least at one k-point, among the states within 0.1 eV of the edge.", "The moments are held in their order, which a real crystal may have lost at 300 K. Another order, even of nearly the same energy, can halve or double a heavy mass.", "Values are capped at 50 mₑ. A heavier mass is only rough, and the interpolation's noise can make it far too light.", "The remaining notes are on the crystal's structure and ground state.", "r²SCAN can choose the wrong magnetic order, or give one to a crystal that really has none."], "caution": "Some of these results are doubtful; see the notes after them.", "values": {"electron_mass_mₑ": 10, "electron_masses_by_direction_mₑ": {"along [1−10]": 4.0, "at 8° from the normal to the ab plane": 29, "at 9° from [110]": "over 50"}, "electron_density_of_states_mass_mₑ": 7.6, "effective_density_of_conduction_states_at_300_K_per_cm3": 5.3e+20, "distance_to_the_next_conduction_band_of_its_spin_eV": 0.05, "hole_mass_mₑ": 28, "hole_masses_by_direction_mₑ": {"at 11° from [1−1−1]": 13, "at 14° from [101]": 49, "at 12° from [11−1]": "over 50"}, "hole_density_of_states_mass_mₑ": 17, "effective_density_of_valence_states_at_300_K_per_cm3": 1.7e+21, "distance_to_the_next_valence_band_of_its_spin_eV": 0.03}, "structure": {"cell": {"a": 5.607, "b": 6.003, "c": 7.286, "alpha": 76.65, "beta": 72.33, "gamma": 72.9}, "sites": [["Na", "2i", 0.017, 0.2462, 0.497], ["Na", "2i", 0.1768, 0.0537, 0.1083], ["Na", "2i", 0.1994, 0.5497, 0.1049], ["Li", "2i", 0.3918, 0.8601, 0.6628], ["Ru", "2i", 0.3999, 0.341, 0.7026], ["O", "2i", 0.1506, 0.1561, 0.7809], ["O", "2i", 0.151, 0.6186, 0.771], ["O", "2i", 0.3461, 0.9194, 0.395], ["O", "2i", 0.3467, 0.4454, 0.4239], ["O", "2i", 0.4837, 0.2687, 0.9364]], "relaxed_in": "r²SCAN", "starting_structure": "a guess, made by putting other elements into another crystal's structure, and relaxing or resizing it with learned potentials"}, "ground_state": {"method": "r²SCAN", "program": "dft", "energy_above_hull_meV_per_atom": 0, "magnetic_order": "antiferromagnetic"}, "notes_on_the_results": {"notes": ["Electrons: 3.97 mₑ along [1−10], 29.3 at 8° from the normal to the ab plane and 84 at 9° from [110], with a harmonic mean of 10.1. Their density-of-states mass, with all bands and valleys, is 7.64 mₑ. At the edge's own wavevector, the next band of its spin lies 0.13 eV higher. Among the states within 0.1 eV of the edge, that vertical distance falls to about 0.05 eV.", "Holes: 13.0 mₑ at 11° from [1−1−1], 48.9 at 14° from [101] and 110 at 12° from [11−1], with a harmonic mean of 28.1. Their density-of-states mass, with all bands and valleys, is 16.6 mₑ. At the edge's own wavevector, the next band of its spin lies 0.08 eV lower. Among the states within 0.1 eV of the edge, that vertical distance falls to about 0.03 eV.", "The gap of these bands, 0.27 eV, is well under HSE06's, 1.55, but HSE06 can overstate the gaps of such compounds, so either may be the nearer.", "The real crystal may be a metal, without these band edges.", "The magnetic cell is twice as large as the crystal's primitive cell. That folds the bands, so the next band can be the same one, brought from another wavevector.", "The remaining notes are on the crystal's structure and ground state.", "Without a U, the gap in r²SCAN of a compound with moments on an open d shell can be several times too narrow.", "The ground state leaves out spin–orbit coupling, which is strong on Ru, and can change or remove the moments, and with them the order and any gap."], "on_the_method": {"known_error": "We have no test on magnets or on bands as narrow as its electrons' and holes', whose masses depend strongly on the functional, and whose real carriers often hop as small polarons."}}, "run_times": {"this_property": ["r²SCAN single point with band energies, 4 runs (40 atoms, 210 k-points, spin-polarised): from 2.8 min to 6.5 min (both of those: bands at 320 k-points) on 16 vCPUs, summing to 18 min.", "BoltzTraP2, band interpolation and Boltzmann transport (40 atoms, 12 bands, 326 irreducible k-points): 4 s on 4 vCPUs (AMD EPYC).", "Together these used 4.7 vCPU-hours."]}}